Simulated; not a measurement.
{"material": "F-43m ZnTe(110) on I-43m Li₃NbO₄(110)", "family": "junctions of semiconductors and insulators", "design": {"substrate": "Li3NbO4", "film": "ZnTe", "fit": 1}, "method": "One abrupt interface between two stoichiometric slabs in vacuum, at 0 K, with the film strained to the substrate. Indices are on the axes of each space group's standard setting. Each crystal was relaxed beforehand in r²SCAN+rVV10 in VASP. The learned potential PET-MAD ranked its faces and endings, and with D3 chose the arrangement, and but for magnetic metals and some other magnets set the film's thinning and inner displacements and each slab's far face, which DFT holds as they are. r²SCAN+rVV10 in our DFT code (PAW, 480 eV, dipole correction) relaxed up to 6 Å on each side of the interface, and the same atoms of each slab alone, for up to three pairs of endings. The values are those of the pair with the highest work of separation less the cost of its two cuts, which is the potential's less what the bare slabs gain in DFT. Band edges are those of the unstrained bulk crystals in HSE06, plus any spin–orbit shift from r²SCAN in VASP, lined up by the atoms' potentials in each slab's middle, and followed to the interface along any field there.", "check_against_measurements": {"summary": "The valence offsets were compared with published measurements on 103 pairs, whatever face was measured, and the conduction offsets on 40, many of them derived from measured gaps. They were 0.91 and 0.93 eV off (root mean square). Half of the valence offsets were within 0.38 eV, but 19 missed by over 1 eV, and the worst by 3.9 eV. Sorted afterwards, those with a face that is said to be made neutral by a partly filled plane, or with a warning of a field, did no better than predicting no change, and those with a gap of over 6 eV were about 1.2 eV off. The work and the dipole are unchecked. About a fifth of the library was added after this comparison: most of its magnets, ordered alloys and semimetals, every crystal of over 24 atoms, and those with Pr, Nd or a noble gas.", "properties": {"valence offset": {"bar": "missed, with a mean error in a change of 0.92 eV, against a bar of 0.35 and 1.76 for predicting no change", "least_change_taken_as_resolved": "0.95 eV"}, "conduction offset": {"bar": "missed, with a mean error in a change of 0.70 eV, against a bar of 0.35 and 1.42 for predicting no change", "least_change_taken_as_resolved": "0.95 eV"}}}, "known_limit": "Our DFT code often warns that a k-mesh, which is shifted off Γ, lacks the crystal's symmetry. For 107 bulk crystals with that warning, the HSE06 gaps were within 0.1 eV of VASP's. Its effect on the slabs is untested.", "warnings": ["Only those faces of Li₃NbO₄ that have small cells were tried, so it may have one of lower energy.", "Nothing tests how far the two crystals would react in time, or whether this interface could be grown. Other faces, endings or oxygen contents can give very different values."], "caution": "Some of these results are doubtful; see the notes after them.", "substrate": {"formula": "Li3NbO4", "space_group": "I-43m", "lattice_lengths_A": [8.359, 8.359, 8.359], "face": "(110)", "cells_in_the_ending": 1, "outer_planes_before_relaxing": "Li₂O₂, Li₃NbO₃ at 1.4 Å, O at 1.5 Å, Li₂Nb₂O₄ at 2.9 Å (the cut goes through a plane of Li₄O₄, and leaves it partly filled, with Li₂O₂)", "on_the_relaxed_bare_face": "each element's outermost atom lies at a depth of 0.0 Å for O, 0.2 Å for Li and 1.0 Å for Nb", "hse06_gap_eV": 5.48, "r2scan_rvv10_gap_without_spin_orbit_coupling_eV": 4.44, "spin_orbit_coupling_included": true, "bare_ionisation_energy_eV": 7.25, "bare_electron_affinity_eV": 1.77}, "film": {"formula": "ZnTe", "space_group": "F-43m", "lattice_lengths_A": [6.085, 6.085, 6.085], "face": "(110)", "cells_in_the_ending": 1, "outer_planes_before_relaxing": "ZnTe, ZnTe at 2.2 Å", "on_the_relaxed_bare_face": "each element's outermost atom lies at a depth of 0.0 Å for Te and 0.8 Å for Zn", "note": "The lattice lengths are the unstrained crystal's, and the bare levels the strained film's.", "hse06_gap_eV": 2.03, "r2scan_rvv10_gap_without_spin_orbit_coupling_eV": 1.83, "spin_orbit_coupling_included": true, "bare_ionisation_energy_eV": 5.34, "bare_electron_affinity_eV": 3.31}, "fit": "2 cells of ZnTe(110) on 1 of Li₃NbO₄(110), with [1-12] along [1-1-1], in 49.4 Å² and 132 atoms; the film is strained by −2.9% and −2.9% in the plane and +2.3% along its normal", "values": {"valence_offset_eV": 2.98, "conduction_offset_eV": -0.46, "work_of_separation_J_per_m2": 0.43, "shortest_distance_across_A": 2.04, "interface_dipole_eV": 1.08, "alignment": "straddling (type I), with the lower conduction edge in ZnTe and the higher valence edge in ZnTe"}, "standard_errors": {}, "definitions": {"valence_offset_eV": "The film's valence edge less the substrate's.", "conduction_offset_eV": "The film's conduction edge less the substrate's.", "work_of_separation_J_per_m2": "The energy to part the interface into two relaxed slabs, with the film still strained.", "shortest_distance_across_A": "The shortest distance between an atom of the substrate and one of the film.", "interface_dipole_eV": "How far joining raises the film's levels against the substrate's, from where a common vacuum level puts them."}, "search": ["the learned potential PET-MAD, with D3's dispersion, relaxed 30 placings of 2 pairs of endings, and has a work of separation of 0.52 J/m² for this one", "Li₃NbO₄ ends, before relaxing and in one cell of its face, in Li₂O₂, Li₃NbO₃ at 1.4 Å, O at 1.5 Å, Li₂Nb₂O₄ at 2.9 Å (the cut goes through a plane of Li₄O₄, and leaves it partly filled, with Li₂O₂)", "ZnTe ends, before relaxing and in one cell of its face, in ZnTe, ZnTe at 2.2 Å"], "other_endings": ["in the same DFT with Li₃NbO₄ ending in Li₂O₂, Li₃NbO₃ at 1.5 Å, O at 1.7 Å (the cut goes through a plane of Li₄O₄, and leaves it partly filled, with Li₂O₂), which ranks 0.07 J/m² behind: valence offset +3.08 eV, conduction offset −0.37 eV, dipole +1.15 eV and work of separation 0.47 J/m², with a bare ionisation energy of 7.27 eV for Li₃NbO₄ and Zn–O nearest across (its joined cell's furthest atom, of Zn, moved 0.78 Å)"], "bonding": "shortest distance across 2.04 Å (Zn–O, the film's atom first); contacts within 1.17 times their covalent radii and 0.7 Å of both atoms' shortest: Zn–O 2.0 per nm² at 2.04 Å, Te–Li 4.0 per nm² at 2.74–3.09 Å", "structure": {"cell_A": [[7.239, 0.0, 0.0], [-2.413, 6.825, 0.0], [0.0, 0.0, 51.2]], "symbols": "O O Li Li Nb Li Li O Li O O O Li Li Nb Nb O O O O O O O Li O Li Li Nb Li Li O O O O Li Li Nb Li Li O Li O O O Li Li Nb Nb O O O O O O O Li O Li Li Nb Li Li O O O O Li Li Nb Li Li O Li O O O Li Li Nb Nb O O O O O O O Li O Li Li Nb Li Li O O Zn Te Zn Te Zn Te Zn Te Zn Te Zn Te Zn Te Zn Te Zn Te Zn Te Zn Te Zn Te Zn Te Zn Te Zn Te Zn Te Zn Te Zn Te", "substrate_atoms": 96, "positions_from_the_learned_potential_A": [[2.94, 6.77, 6.86], [5.41, 5.03, 6.86], [4.5, 3.43, 7.07], [1.74, 5.38, 7.08], [4.22, 5.96, 7.88], [4.36, 0.78, 8.34], [-0.71, 4.37, 8.33], [3.06, 4.31, 8.09], [1.96, 2.77, 8.53], [5.42, 2.51, 8.37], [0.56, 5.94, 8.37], [0.56, 0.78, 8.39], [1.8, 5.01, 9.72], [4.12, 3.37, 9.72], [-0.38, 6.81, 9.71], [6.55, 1.91, 9.71], [5.59, 0.0, 9.7], [-1.86, 5.27, 9.7], [0.56, 3.34, 9.67], [2.96, 1.64, 9.67], [0.55, 0.78, 11.07], [0.53, 6.02, 11.15], [5.5, 2.5, 11.15], [1.9, 2.68, 11.16], [3.07, 4.34, 11.14], [-0.52, 4.25, 11.34], [4.18, 0.93, 11.34], [4.15, 5.87, 11.36], [1.68, 5.17, 12.57], [4.31, 3.31, 12.57], [5.39, 5.16, 12.58], [3.07, 6.81, 12.58], [0.66, 3.39, 12.73], [2.98, 1.75, 12.73], [-0.51, 6.72, 12.74], [6.51, 1.76, 12.74], [1.73, 2.45, 13.95], [-0.66, 4.34, 14.0], [4.31, 0.83, 14.0], [0.66, 0.93, 14.15], [4.31, 6.1, 14.18], [0.66, 5.92, 14.19], [5.36, 2.59, 14.19], [2.96, 4.19, 14.26], [6.58, 1.55, 15.61], [-0.73, 6.72, 15.61], [4.45, 3.41, 15.61], [1.73, 5.34, 15.61], [0.76, 3.41, 15.61], [2.96, 1.86, 15.61], [2.98, 6.74, 15.61], [5.36, 5.06, 15.61], [2.96, 4.19, 16.96], [5.36, 2.59, 17.03], [0.66, 5.92, 17.03], [4.31, 6.1, 17.04], [0.66, 0.93, 17.07], [4.31, 0.83, 17.23], [-0.66, 4.34, 17.23], [1.73, 2.45, 17.28], [6.51, 1.76, 18.48], [-0.51, 6.72, 18.48], [2.98, 1.75, 18.49], [0.66, 3.39, 18.49], [3.07, 6.81, 18.64], [5.39, 5.16, 18.64], [4.31, 3.31, 18.66], [1.68, 5.17, 18.66], [4.15, 5.87, 19.85], [4.17, 0.93, 19.87], [-0.51, 4.25, 19.86], [3.07, 4.35, 20.08], [1.91, 2.68, 20.07], [5.5, 2.5, 20.08], [0.52, 6.02, 20.08], [0.55, 0.78, 20.16], [1.78, 4.98, 21.5], [4.11, 3.37, 21.51], [-0.38, 6.81, 21.53], [-0.68, 1.93, 21.52], [5.58, 0.01, 21.52], [5.37, 5.27, 21.54], [0.57, 3.34, 21.57], [2.95, 1.64, 21.59], [0.53, 0.78, 22.82], [0.53, 5.93, 22.88], [5.42, 2.55, 22.86], [1.92, 2.74, 22.78], [3.08, 4.35, 23.05], [-0.72, 4.37, 22.93], [4.33, 0.84, 22.85], [4.15, 5.96, 23.27], [1.67, 5.41, 24.26], [4.47, 3.4, 24.23], [5.36, 5.07, 24.46], [2.91, 6.82, 24.26], [2.46, 2.11, 43.57], [2.66, 4.53, 44.34], [1.67, 5.22, 42.02], [4.02, 1.0, 41.87], [5.26, 5.25, 39.68], [2.79, 4.43, 39.74], [1.65, 5.24, 37.52], [4.02, 1.0, 37.52], [2.85, 1.83, 35.32], [2.81, 4.42, 35.32], [1.65, 5.24, 33.12], [4.02, 1.0, 33.12], [2.85, 1.81, 30.95], [2.82, 4.39, 30.96], [1.6, 5.16, 28.78], [4.11, 0.93, 28.84], [2.48, 1.93, 27.19], [2.72, 4.38, 26.58], [4.87, 5.52, 43.57], [0.25, 1.12, 44.34], [6.5, 1.81, 42.02], [-0.8, 4.42, 41.87], [2.84, 1.83, 39.68], [0.38, 1.02, 39.74], [6.47, 1.83, 37.52], [-0.81, 4.42, 37.52], [5.27, 5.24, 35.32], [0.4, 1.0, 35.32], [6.47, 1.83, 33.12], [-0.81, 4.42, 33.12], [5.28, 5.25, 30.88], [0.38, 1.03, 30.9], [6.54, 1.89, 28.64], [-0.89, 4.49, 28.61], [5.13, 5.44, 26.42], [0.26, 1.2, 26.34]], "relaxed_positions_A": [[2.94, 6.77, 6.86], [5.41, 5.03, 6.86], [4.5, 3.43, 7.07], [1.74, 5.38, 7.08], [4.22, 5.96, 7.88], [4.36, 0.78, 8.34], [-0.71, 4.37, 8.33], [3.06, 4.31, 8.09], [1.96, 2.77, 8.53], [5.42, 2.51, 8.37], [0.56, 5.94, 8.37], [0.56, 0.78, 8.39], [1.8, 5.01, 9.72], [4.12, 3.37, 9.72], [-0.38, 6.81, 9.71], [6.55, 1.91, 9.71], [5.59, 0.0, 9.7], [-1.86, 5.27, 9.7], [0.56, 3.34, 9.67], [2.96, 1.64, 9.67], [0.55, 0.78, 11.07], [0.53, 6.02, 11.15], [5.5, 2.5, 11.15], [1.9, 2.68, 11.16], [3.07, 4.34, 11.14], [-0.52, 4.25, 11.34], [4.18, 0.93, 11.34], [4.15, 5.87, 11.36], [1.68, 5.17, 12.57], [4.31, 3.31, 12.57], [5.39, 5.16, 12.58], [3.07, 6.81, 12.58], [0.66, 3.39, 12.73], [2.98, 1.75, 12.73], [-0.51, 6.72, 12.74], [6.51, 1.76, 12.74], [1.73, 2.45, 13.95], [-0.66, 4.34, 14.0], [4.31, 0.83, 14.0], [0.66, 0.93, 14.15], [4.31, 6.1, 14.18], [0.66, 5.92, 14.19], [5.36, 2.59, 14.19], [2.96, 4.19, 14.26], [6.58, 1.55, 15.61], [-0.73, 6.72, 15.61], [4.45, 3.41, 15.61], [1.73, 5.34, 15.61], [0.76, 3.41, 15.61], [2.96, 1.86, 15.61], [2.98, 6.74, 15.61], [5.36, 5.06, 15.61], [2.96, 4.19, 16.96], [5.36, 2.59, 17.03], [0.66, 5.92, 17.03], [4.31, 6.1, 17.04], [0.66, 0.93, 17.07], [4.31, 0.83, 17.23], [-0.66, 4.34, 17.23], [1.73, 2.45, 17.28], [6.51, 1.76, 18.48], [-0.51, 6.72, 18.48], [2.98, 1.75, 18.49], [0.66, 3.39, 18.49], [3.07, 6.81, 18.64], [5.39, 5.16, 18.64], [4.31, 3.31, 18.66], [1.68, 5.17, 18.66], [4.15, 5.87, 19.86], [4.17, 0.93, 19.9], [-0.52, 4.24, 19.89], [3.07, 4.35, 20.07], [1.9, 2.68, 20.08], [5.51, 2.5, 20.08], [0.52, 6.02, 20.08], [0.55, 0.78, 20.16], [1.78, 5.0, 21.51], [4.12, 3.36, 21.52], [-0.39, 6.81, 21.53], [-0.69, 1.92, 21.54], [5.57, 0.01, 21.51], [5.37, 5.26, 21.54], [0.57, 3.33, 21.57], [2.95, 1.64, 21.58], [0.53, 0.77, 22.82], [0.54, 5.93, 22.88], [5.41, 2.54, 22.87], [1.93, 2.74, 22.79], [3.08, 4.33, 23.04], [-0.7, 4.35, 22.96], [4.31, 0.82, 22.87], [4.15, 5.94, 23.28], [1.66, 5.4, 24.28], [4.47, 3.39, 24.27], [5.36, 5.06, 24.47], [2.92, 6.8, 24.26], [2.46, 2.12, 43.63], [2.66, 4.54, 44.4], [1.68, 5.23, 42.08], [4.03, 1.01, 41.92], [5.26, 5.26, 39.74], [2.79, 4.44, 39.8], [1.65, 5.25, 37.58], [4.02, 1.01, 37.58], [2.86, 1.83, 35.37], [2.81, 4.43, 35.38], [1.65, 5.25, 33.17], [4.02, 1.01, 33.17], [2.85, 1.81, 31.01], [2.82, 4.4, 31.0], [1.6, 5.16, 28.84], [4.12, 0.94, 28.89], [2.48, 1.94, 27.26], [2.71, 4.39, 26.6], [4.88, 5.53, 43.63], [0.25, 1.13, 44.4], [6.5, 1.82, 42.08], [-0.8, 4.42, 41.92], [2.85, 1.84, 39.74], [0.38, 1.03, 39.8], [6.48, 1.83, 37.58], [-0.81, 4.43, 37.58], [5.27, 5.25, 35.37], [0.4, 1.01, 35.38], [6.48, 1.83, 33.17], [-0.81, 4.43, 33.17], [5.28, 5.26, 30.94], [0.39, 1.04, 30.95], [6.55, 1.9, 28.69], [-0.9, 4.51, 28.65], [5.11, 5.48, 26.46], [0.25, 1.24, 26.35]], "largest_force_eV_per_A": 0.052}, "notes_on_the_results": {"warnings": ["Li₃NbO₄'s bare levels, and so the dipole, are those of its partly filled plane, and may be far from a real surface's. So may the line-up, where the crystals hardly bond."]}, "run_times": ["structure search with the learned potential PET-MAD and D3 (132 atoms): 246 s on 16 vCPUs (AMD EPYC).", "r²SCAN+rVV10 potentials and edges of a bulk crystal in our DFT code, 2 runs (2 to 32 atoms): 4 to 9 s each on 16 vCPUs (AMD EPYC).", "HSE06 band edges of a bulk crystal in our DFT code (32 atoms): 17 s on 60 vCPUs (AMD EPYC).", "HSE06 band edges of a bulk crystal in our DFT code (2 atoms): 26 s on 16 vCPUs (Intel Xeon).", "r²SCAN+rVV10 relaxation of a slab in our DFT code, 5 runs (36 to 132 atoms): 52 to 999 s each on 16 vCPUs (AMD EPYC, Intel Xeon).", "r²SCAN+rVV10 single point of a slab in our DFT code, 5 runs (36 to 132 atoms): 36 to 243 s each on 16 vCPUs (AMD EPYC, Intel Xeon)."]}